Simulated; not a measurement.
{"material": "amorphous As₁₆Ge₁₁Si₇Te₆₆", "family": "chalcogenide glasses", "design": {"Ge": 11, "As": 16, "Sb": 0, "Si": 7, "Ga": 0, "chalcogens": {"Te": 100}}, "nominal_atomic_percent": {"As": 16, "Ge": 11, "Si": 7, "Te": 66.0}, "method": "One small cell of this glass, which a learned potential quenched from the melt. r²SCAN-D3 in the DFT code relaxed the atoms without spin, in a cell whose volume the potential had set, and HSE06 was run on the result. A gap lies between a cell's highest filled and lowest empty levels at Γ. The gap without tail states leaves about four orbitals per hundred atoms out of each band. The formation energy is from the elements' crystals, with no correction. The quench is many orders of magnitude faster than any real melt's, and the glass has no hydrogen or pores, so a deposited film may be denser or lighter. This composition may crystallise or unmix when it is really melted. In tests r²SCAN-D3 lowered the potential's resting cells by 20 to 75 meV/atom, so the potential's structures are approximate.", "check_against_measurements": "None of these values has been checked against measurements.", "atoms_in_the_cell": {"As": 14, "Ge": 9, "Si": 5, "Te": 54}, "shows_crystalline_order": false, "formation_energy_ev_per_atom": 0.062, "r2scan_gap_ev": 0.595, "r2scan_gap_without_tail_states_ev": 1.078, "hse06_gap_ev": 0.892, "hse06_gap_without_tail_states_ev": 1.448, "relaxation": {"converged": true, "steps": 31, "energy_change_ev": -3.003, "largest_force_left_ev_per_angstrom": 0.068}, "structure_from_the_learned_potential": {"cubic_cell_side_angstrom": 14.131, "positions_angstrom": {"As": [[7.2, 5.215, 8.603], [7.985, 0.328, 8.706], [5.983, 1.618, 7.875], [8.126, 11.724, 13.897], [6.191, 10.276, 3.716], [9.321, 2.426, 8.506], [0.931, 9.291, 3.321], [7.56, 3.35, 6.982], [0.606, 4.606, 2.61], [2.948, 4.173, 13.22], [1.893, 4.043, 10.901], [2.862, 9.916, 9.072], [12.6, 3.62, 3.492], [6.277, 0.501, 11.779]], "Ge": [[3.371, 12.969, 1.853], [2.072, 6.353, 13.934], [1.059, 2.299, 1.743], [11.769, 2.338, 13.178], [0.572, 10.789, 9.562], [3.568, 1.634, 4.856], [14.104, 11.564, 3.526], [8.445, 7.643, 2.455], [3.037, 12.705, 11.481]], "Si": [[6.406, 12.262, 12.307], [2.673, 3.941, 7.163], [12.373, 10.854, 6.682], [9.18, 13.891, 13.78], [5.576, 6.141, 0.76]], "Te": [[1.988, 1.546, 7.103], [1.052, 9.886, 0.724], [13.757, 5.838, 0.527], [9.486, 10.523, 11.994], [12.642, 4.145, 6.118], [11.045, 8.886, 13.73], [6.962, 6.344, 4.226], [0.896, 5.62, 6.469], [12.167, 0.208, 8.216], [3.605, 1.623, 1.988], [10.667, 13.995, 1.703], [0.177, 12.405, 7.438], [13.714, 1.22, 3.593], [9.564, 4.878, 13.69], [7.288, 1.416, 14.048], [7.171, 11.177, 10.167], [10.704, 0.174, 11.844], [13.823, 1.909, 9.574], [3.893, 4.582, 9.291], [6.112, 8.33, 7.217], [6.182, 10.928, 6.303], [0.474, 12.334, 11.622], [4.331, 4.172, 5.283], [3.972, 12.292, 9.062], [10.867, 6.699, 12.033], [7.065, 8.119, 0.296], [3.496, 7.067, 1.864], [5.76, 0.346, 5.596], [5.996, 12.647, 2.627], [10.422, 5.944, 1.988], [4.309, 11.1, 13.117], [3.649, 7.46, 6.164], [12.081, 3.693, 10.816], [6.611, 4.369, 2.261], [2.227, 8.037, 11.942], [8.114, 3.648, 10.512], [8.817, 9.983, 3.479], [10.239, 1.49, 5.434], [0.322, 1.677, 13.469], [10.764, 10.753, 8.608], [0.577, 6.349, 10.542], [8.963, 1.714, 2.952], [12.729, 9.05, 9.772], [11.752, 12.048, 4.594], [2.29, 9.868, 6.5], [13.482, 12.077, 1.049], [5.287, 5.102, 12.603], [12.783, 8.384, 6.318], [8.932, 13.356, 6.474], [9.531, 6.423, 8.109], [12.747, 8.071, 3.554], [9.778, 5.54, 5.53], [3.714, 0.985, 12.162], [2.147, 12.839, 4.28]]}}, "structure_relaxed_by_dft": {"cubic_cell_side_angstrom": 14.131, "positions_angstrom": {"As": [[7.393, 4.859, 8.757], [7.818, 14.116, 8.477], [5.99, 1.522, 7.706], [7.951, 11.896, 0.28], [6.553, 10.599, 3.511], [9.352, 1.944, 8.496], [0.734, 9.03, 2.893], [7.73, 3.154, 6.968], [0.45, 4.802, 2.561], [3.146, 4.117, 13.038], [1.91, 4.117, 10.86], [2.58, 9.638, 9.164], [12.434, 3.642, 3.245], [5.95, 0.08, 11.9]], "Ge": [[3.357, 13.21, 1.528], [2.185, 6.248, 13.828], [0.939, 2.507, 1.734], [11.695, 2.631, 13.049], [0.384, 10.713, 9.514], [3.622, 2.018, 4.794], [0.501, 11.472, 3.334], [8.468, 7.867, 2.698], [2.789, 12.314, 11.924]], "Si": [[6.177, 11.968, 12.822], [2.744, 4.217, 7.133], [12.252, 10.934, 6.412], [8.896, 14.11, 13.996], [5.613, 6.076, 0.939]], "Te": [[1.746, 1.921, 6.737], [0.043, 9.622, 0.437], [13.798, 5.842, 0.249], [9.674, 10.636, 11.757], [12.388, 4.132, 5.831], [10.665, 8.372, 13.111], [7.031, 6.937, 4.746], [1.117, 5.934, 6.215], [12.397, 14.102, 8.691], [3.531, 1.969, 2.128], [10.621, 0.589, 1.597], [0.097, 12.392, 7.43], [13.666, 1.321, 3.563], [8.826, 4.757, 0.222], [6.864, 1.497, 13.938], [7.044, 10.577, 10.891], [10.507, 0.228, 12.064], [0.162, 1.92, 9.556], [3.88, 4.769, 9.305], [7.691, 8.733, 6.766], [6.265, 11.066, 6.129], [0.22, 12.133, 11.674], [4.718, 4.319, 5.538], [3.868, 11.878, 9.597], [10.087, 5.98, 11.86], [6.918, 8.236, 0.649], [3.392, 6.709, 1.936], [5.68, 0.471, 5.325], [6.449, 12.993, 2.239], [10.379, 6.121, 2.03], [4.046, 10.817, 13.703], [3.387, 7.549, 5.854], [12.28, 3.696, 10.544], [6.742, 4.435, 2.465], [2.425, 7.904, 11.819], [8.08, 3.09, 10.578], [9.181, 10.269, 3.358], [10.783, 1.109, 5.841], [0.268, 1.85, 13.426], [10.374, 11.292, 8.07], [0.391, 6.297, 10.812], [9.242, 1.863, 3.657], [12.41, 9.265, 9.482], [12.182, 12.051, 4.185], [2.525, 10.041, 6.569], [0.301, 12.465, 0.897], [5.475, 5.293, 12.652], [12.764, 8.49, 6.483], [8.898, 13.062, 6.233], [9.656, 6.173, 8.199], [12.541, 8.174, 3.663], [9.966, 5.575, 5.482], [3.417, 0.66, 12.398], [2.744, 12.495, 4.13]]}}, "run_times": ["a learned potential's quench at 0.5 K/ps in LAMMPS, 4 melts to a run, 4 runs (400 atoms): 4,824 to 4,891 s each on 4 vCPUs (AMD EPYC).", "a learned potential's quench of 6 small cells in LAMMPS (79 atoms): 162 s on 4 vCPUs (AMD EPYC).", "r²SCAN-D3 relaxation, 6 runs (77 to 82 atoms): 118 to 438 s each on 16 vCPUs (AMD EPYC).", "r²SCAN-D3 single point, 6 runs (77 to 82 atoms): 9 to 25 s each on 16 vCPUs (AMD EPYC, Intel Xeon).", "HSE06 single point, 6 runs (77 to 82 atoms): 27 to 51 s each on 16 vCPUs (AMD EPYC, Intel Xeon)."]}